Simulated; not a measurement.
{"series": "Reactions of Pt(CH3)3Cp in the gas: abstraction at C–H", "what_changes": "the other molecule", "about": "These values are gathered from the members' own records, and the series may have further members that aren't given here. A pair of members is compared in the methods that have both. The methods disagree on it if two put it in opposite orders, each by more than any stated margin, and it's otherwise too close to tell if one is within that margin. Signs are counted likewise. A percentage is null where the mean size is within the margin. Agreement between methods doesn't show that they're right.", "quantities": [{"quantity": "the reaction's enthalpy at 298 K, in kJ/mol", "methods_and_checks": ["Single points in def2-TZVPD in PySCF, on ωB97X-D3(BJ) structures (or in a few cases ωB97X-V's) that the learned potential OrbMol-v2 proposed, with harmonic thermal terms. Each is one reaction of free molecules in the gas, which was listed by rule, and the pair may react faster in another way. Against measurements on small molecules, ωB97M-V missed three of our five marks. Its reaction enthalpies are off by 7 kJ/mol on average (8%) in 27 cases with no transition metal, which passed, and by 20 (24%) in 14 with one, which missed. Its 16 rates of abstraction are off threefold on average, which passed. Its 12 other rates are off twentyfold, and their changes between like cases by 106%, which missed. The worst are its only two of transition metals: Ti(NMe2)4 with NH3 is ten million times too slow, for no known reason, and Fe(CO)4 with H2, which changes spin, 20,000 times too fast. Its 20 activation energies are off by 7 kJ/mol (42%), which missed. In that order CCSD(T), which lacks that Ti case, is off by 6%, 16%, elevenfold, eightfold and 21%. Four more cases have no calculated rate. Nearly all the rates are of silanes and germanes, and none is of Mo, W, Ru, Rh or Ir, nor of an exchange between centres, a silylation, an addition to an oxo or a transfer of O."], "members": [{"member": "Pt(CH3)3Cp + CH3 → Pt(CH2)(CH3)2Cp + CH4 (Cp is cyclopentadienyl, C5H5)", "ωB97M-V": -21.0, "PW6B95-D3(BJ)": -25.3, "PBE0-D3(BJ)": -23.6, "r²SCAN-D4": -24.5}, {"member": "Pt(CH3)3Cp + Cl → Pt(CH2)(CH3)2Cp + HCl (Cp is cyclopentadienyl, C5H5)", "note": "Its own record has doubts.", "ωB97M-V": -13.4, "PW6B95-D3(BJ)": -14.8, "PBE0-D3(BJ)": -20.2, "r²SCAN-D4": -32.7}, {"member": "Pt(CH3)3Cp + F → Pt(CH2)(CH3)2Cp + HF (Cp is cyclopentadienyl, C5H5)", "ωB97M-V": -142.8, "PW6B95-D3(BJ)": -144.5, "PBE0-D3(BJ)": -146.2, "r²SCAN-D4": -159.9}, {"member": "Pt(CH3)3Cp + H → Pt(CH2)(CH3)2Cp + H2 (Cp is cyclopentadienyl, C5H5)", "ωB97M-V": -13.4, "PW6B95-D3(BJ)": -17.1, "PBE0-D3(BJ)": -12.5, "r²SCAN-D4": -33.4}, {"member": "Pt(CH3)3Cp + NH2 → Pt(CH2)(CH3)2Cp + NH3 (Cp is cyclopentadienyl, C5H5)", "ωB97M-V": -29.3, "PW6B95-D3(BJ)": -30.3, "PBE0-D3(BJ)": -32.1, "r²SCAN-D4": -34.7}, {"member": "Pt(CH3)3Cp + O → Pt(CH2)(CH3)2Cp + OH (Cp is cyclopentadienyl, C5H5) (O as a triplet)", "ωB97M-V": -12.0, "PW6B95-D3(BJ)": -12.1, "PBE0-D3(BJ)": -20.1, "r²SCAN-D4": -39.5}, {"member": "Pt(CH3)3Cp + OH → Pt(CH2)(CH3)2Cp + H2O (Cp is cyclopentadienyl, C5H5)", "ωB97M-V": -71.9, "PW6B95-D3(BJ)": -72.5, "PBE0-D3(BJ)": -75.4, "r²SCAN-D4": -83.0}], "agreement": {"margin": 4.0, "all methods": {"on_each_member's_sign": {"agree": 7, "disagree": 0}, "on_each_pair's_order": {"agree": 12, "disagree": 5, "too_close_to_tell": 4}}, "PW6B95-D3(BJ) against ωB97M-V": {"on_each_member's_sign": {"agree": 7, "disagree": 0}, "on_each_pair's_order": {"agree": 18, "disagree": 0, "too_close_to_tell": 3}, "mean_difference": -1.83, "mean_absolute_difference_as_percent_of_the_mean_size": 4.2, "mean_absolute_difference_in_changes_between_members_as_percent_of_their_mean_size": 3.7}, "PBE0-D3(BJ) against ωB97M-V": {"on_each_member's_sign": {"agree": 7, "disagree": 0}, "on_each_pair's_order": {"agree": 16, "disagree": 0, "too_close_to_tell": 5}, "mean_difference": -3.76, "mean_absolute_difference_as_percent_of_the_mean_size": 9.2, "mean_absolute_difference_in_changes_between_members_as_percent_of_their_mean_size": 6.9}, "r²SCAN-D4 against ωB97M-V": {"on_each_member's_sign": {"agree": 7, "disagree": 0}, "on_each_pair's_order": {"agree": 12, "disagree": 4, "too_close_to_tell": 5}, "mean_difference": -14.8, "mean_absolute_difference_as_percent_of_the_mean_size": 34.2, "mean_absolute_difference_in_changes_between_members_as_percent_of_their_mean_size": 20.8}}}, {"quantity": "the enthalpy of the fastest path's highest saddle over the free reactants at 298 K, in kJ/mol", "methods_and_checks": ["Single points in def2-TZVPD in PySCF, on ωB97X-D3(BJ) structures (or in a few cases ωB97X-V's) that the learned potential OrbMol-v2 proposed, with harmonic thermal terms. Each is one reaction of free molecules in the gas, which was listed by rule, and the pair may react faster in another way. Against measurements on small molecules, ωB97M-V missed three of our five marks. Its reaction enthalpies are off by 7 kJ/mol on average (8%) in 27 cases with no transition metal, which passed, and by 20 (24%) in 14 with one, which missed. Its 16 rates of abstraction are off threefold on average, which passed. Its 12 other rates are off twentyfold, and their changes between like cases by 106%, which missed. The worst are its only two of transition metals: Ti(NMe2)4 with NH3 is ten million times too slow, for no known reason, and Fe(CO)4 with H2, which changes spin, 20,000 times too fast. Its 20 activation energies are off by 7 kJ/mol (42%), which missed. In that order CCSD(T), which lacks that Ti case, is off by 6%, 16%, elevenfold, eightfold and 21%. Four more cases have no calculated rate. Nearly all the rates are of silanes and germanes, and none is of Mo, W, Ru, Rh or Ir, nor of an exchange between centres, a silylation, an addition to an oxo or a transfer of O."], "members": [{"member": "Pt(CH3)3Cp + CH3 → Pt(CH2)(CH3)2Cp + CH4 (Cp is cyclopentadienyl, C5H5)", "ωB97M-V": 46.0, "PW6B95-D3(BJ)": 35.5, "PBE0-D3(BJ)": 30.5, "r²SCAN-D4": 30.6}, {"member": "Pt(CH3)3Cp + Cl → Pt(CH2)(CH3)2Cp + HCl (Cp is cyclopentadienyl, C5H5)", "note": "Its own record has doubts.", "ωB97M-V": -41.9, "PW6B95-D3(BJ)": -54.8, "PBE0-D3(BJ)": -66.2, "r²SCAN-D4": -81.2}, {"member": "Pt(CH3)3Cp + H → Pt(CH2)(CH3)2Cp + H2 (Cp is cyclopentadienyl, C5H5)", "ωB97M-V": 27.8, "PW6B95-D3(BJ)": 19.5, "PBE0-D3(BJ)": 14.5, "r²SCAN-D4": -2.2}, {"member": "Pt(CH3)3Cp + NH2 → Pt(CH2)(CH3)2Cp + NH3 (Cp is cyclopentadienyl, C5H5)", "ωB97M-V": 22.7, "PW6B95-D3(BJ)": 14.1, "PBE0-D3(BJ)": 6.2, "r²SCAN-D4": 0.1}, {"member": "Pt(CH3)3Cp + O → Pt(CH2)(CH3)2Cp + OH (Cp is cyclopentadienyl, C5H5) (O as a triplet)", "ωB97M-V": -1.3, "PW6B95-D3(BJ)": -12.6, "PBE0-D3(BJ)": -20.5, "r²SCAN-D4": -44.6}], "agreement": {"margin": 4.0, "all methods": {"on_each_member's_sign": {"agree": 2, "disagree": 0, "too_close_to_tell": 3}, "on_each_pair's_order": {"agree": 9, "disagree": 0, "too_close_to_tell": 1}}, "PW6B95-D3(BJ) against ωB97M-V": {"on_each_member's_sign": {"agree": 4, "disagree": 0, "too_close_to_tell": 1}, "on_each_pair's_order": {"agree": 10, "disagree": 0}, "mean_difference": -10.3, "mean_absolute_difference_as_percent_of_the_mean_size": 36.9, "mean_absolute_difference_in_changes_between_members_as_percent_of_their_mean_size": 5.8}, "PBE0-D3(BJ) against ωB97M-V": {"on_each_member's_sign": {"agree": 4, "disagree": 0, "too_close_to_tell": 1}, "on_each_pair's_order": {"agree": 10, "disagree": 0}, "mean_difference": -17.8, "mean_absolute_difference_as_percent_of_the_mean_size": 63.6, "mean_absolute_difference_in_changes_between_members_as_percent_of_their_mean_size": 12.5}, "r²SCAN-D4 against ωB97M-V": {"on_each_member's_sign": {"agree": 2, "disagree": 0, "too_close_to_tell": 3}, "on_each_pair's_order": {"agree": 9, "disagree": 0, "too_close_to_tell": 1}, "mean_difference": -30.1, "mean_absolute_difference_as_percent_of_the_mean_size": 107.8, "mean_absolute_difference_in_changes_between_members_as_percent_of_their_mean_size": 35.4}}}]}